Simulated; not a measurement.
{"title": "Diffusion of W through Ni₃Si, as an interstitial", "series": ["Guests in Ni₃Si, between the sites", "W in silicides, between the sites"], "method": "Plane-wave PAW DFT in our DFT code, in a neutral periodic cell of the ideal crystal, of fixed size, at 0 K, with no zero-point energy or spin–orbit coupling. The learned potential PET-MAD-S 1.6 proposed starting structures, and gives none of the values. r²SCAN relaxed them with quicker settings: a 2×2×2 k-mesh, a smearing of 0.2 eV, coarser grids, larger cores for a host's late metals, and plane waves that fade out around 390 eV. r²SCAN's energies are single points at those structures, on a 7×7×7 mesh (interpolated from a coarser one) with that cutoff at 510 eV and a search for lower electronic and magnetic states, and are extrapolated from a smearing of 0.1 eV to none. PBEsol, RPBE and optB86b-vdW gave single points on the coarse mesh, with spin only where r²SCAN has moments and with those structures stretched to each one's own lattice, and take r²SCAN's correction for the mesh.", "search": "The potential found 12 forms and tried 98 paths between them. r²SCAN then made 23 relaxations, screened the saddles that could matter by single points, and made 9 climbing-image elastic bands, from bent starts. No saddle's vibrations were calculated. The search lets the guest push out a host atom that stays near, but adds no other defect to the ideal crystal. This is diffusion through the perfect lattice, while in a real film grain boundaries are often much faster.", "definitions": "The migration barrier is the highest saddle of the lowest path found on which the guest can travel without end, over the defect's lowest form. The highest saddle over the guest's own element is the solution energy plus the barrier. The guest comes from body-centred cubic W. A relaxation volume is by how much the defect would swell a free crystal, and directions are on the conventional cell's three axes.", "known_errors": "Interstitials' barriers in compounds haven't been checked against measurements. In tests, a final mesh 1.6 times as dense moved 9 barriers by 0.01 eV on average (0.4% of their size, and 0.03 eV at most), and 21 vacancies' formation energies by 0.03 eV on average (1.4% of their size, and 0.13 eV at most). Cells of twice the size moved 14 barriers by 0.09 eV on average (3.0% of their size, and 0.39 eV at most), and 12 vacancies' formation energies by 0.07 eV on average (2.3% of their size, and 0.29 eV at most). VASP in our DFT code's place moved 7 barriers by 0.01 eV on average (0.3% of their size, and 0.02 eV at most), and 4 vacancies' formation energies by 0.01 eV on average (0.3% of their size, and 0.02 eV at most). The search can miss a lower path or form. Of 53 routes that a test searched again, twice as hard and with other potentials, 4 ended with a saddle or a resting form over 0.1 eV lower, and 2 with one that much higher, by up to 23% of the barrier. ", "host": {"name": "Ni₃Si", "structure": "Cu₃Au type", "space_group": "Pm-3m (221)", "r²SCAN lattice constants, Å": [3.464, 3.464, 3.464], "r²SCAN bulk modulus, GPa": 240, "supercell": "108 sites, at least 10.39 Å from their images", "formation energy, eV per atom": {"r²SCAN": -0.43, "PBEsol": -0.53, "RPBE": -0.43, "optB86b-vdW": -0.45}, "r²SCAN mean Bader charges, e": {"Ni": -0.16, "Si": 0.47}, "r²SCAN chemical potentials, in eV from the pure elements'": {"Ni-rich": {"Ni": 0.0, "Si": -1.74}, "Si-rich": {"Ni": -0.58, "Si": 0.0}}}, "values": {"migration barrier, eV": {"r²SCAN": 1.81, "PBEsol": 1.77, "RPBE": 1.48, "optB86b-vdW": 1.55}, "solution energy, eV": {"r²SCAN": 5.13, "PBEsol": 5.02, "RPBE": 4.41, "optB86b-vdW": 4.63}, "highest saddle over the guest's own element, eV": {"r²SCAN": 6.94, "PBEsol": 6.79, "RPBE": 5.89, "optB86b-vdW": 6.19}, "directions": "That barrier is for travel in all three dimensions.", "agreement": "r²SCAN, PBEsol, RPBE and optB86b-vdW put the migration barrier from 1.48 to 1.81 eV, a spread of 18% of r²SCAN's value."}, "rates": {"about": "Each is log₁₀ of a rate in s⁻¹, as ν exp(−E/kT) with that functional's energy. ν is 2.9 THz, the frequency in a sine-shaped well of the limiting hop's r²SCAN height, length and mass. That leaves out the entropy and the number of equivalent hops, which can add two or more decades, and an error of 0.1 eV is 0.75 decades at 400 °C.", "one interstitial's passages over the highest saddle": {"100 °C": {"r²SCAN": -11.9, "PBEsol": -11.4, "RPBE": -7.5, "optB86b-vdW": -8.5}, "400 °C": {"r²SCAN": -1.1, "PBEsol": -0.8, "RPBE": 1.4, "optB86b-vdW": 0.8}, "800 °C": {"r²SCAN": 4.0, "PBEsol": 4.2, "RPBE": 5.5, "optB86b-vdW": 5.2}}}, "the lowest form, in r²SCAN": {"form": "The guest is on a site of Ni, 0.19 Å from its centre. Empty or shared site: Ni (2.3 Å from the guest). An atom of Ni (2.5 Å from the guest) lies off the sites, 2.08 Å from an atom of Ni. An atom of Ni (2.5 Å from the guest) lies off the sites, 2.08 Å from an atom of Ni.", "guest's nearest atoms' distances, Å": {"Ni": [2.5, 2.5, 2.5, 2.52, 2.52, 2.57, 2.58, 2.58, 2.6, 3.22], "Si": [2.62, 2.62, 2.64, 2.64]}, "guest's Bader charge, e": 0.8, "guest's Bader volume, Å³": 13.1, "guest's moment, μB": 0.07, "relaxation volume, Å³": 25.6, "atoms around the guest (x y z from it, Å)": "Ni 0.00 1.59 1.92; Ni 1.88 1.60 0.39; Ni -1.88 1.60 0.39; Ni -1.04 1.56 -1.68; Ni 1.04 1.56 -1.68; Ni 0.00 -1.96 -1.66; Ni 1.75 -1.90 0.10; Ni -1.75 -1.90 0.10; Ni 0.00 -1.85 1.82; Si 1.93 -0.41 -1.73; Si -1.93 -0.41 -1.73; Si -1.81 -0.18 1.92; Si 1.81 -0.18 1.92; Ni 0.00 3.22 0.02; Ni 0.00 -0.12 -3.28; Ni -3.48 -0.18 0.10; Ni 3.48 -0.18 0.10"}, "the highest saddle, in r²SCAN": {"on a hop in which": "an atom of Ni moves 1.94 Å, the guest moves 1.82 Å and an atom of Ni moves 1.04 Å", "guest's nearest atoms' distances, Å": {"Ni": [2.17, 2.24, 2.35, 2.43, 2.52, 2.52, 2.76, 2.76], "Si": [2.37, 2.37]}, "guest's Bader charge, e": 0.39, "guest's Bader volume, Å³": 13.7, "guest's moment, μB": 0.0, "relaxation volume, Å³": 30.0, "atoms around the guest (x y z from it, Å)": "Ni -2.11 -0.52 0.00; Ni 0.74 2.12 0.00; Ni 0.83 -2.19 0.00; Si 0.86 -0.33 -2.18; Si 0.86 -0.33 2.18; Ni 2.42 -0.26 0.00; Ni -1.00 1.50 -1.75; Ni -1.00 1.50 1.75; Ni -0.97 -1.95 1.70; Ni -0.97 -1.95 -1.70; Ni -2.80 1.61 0.00; Ni 2.41 1.47 1.74; Ni 2.41 1.47 -1.74; Si -2.84 -0.21 1.99; Si -2.84 -0.21 -1.99"}, "path": {"about": "Energies here are r²SCAN's with the quicker settings, over form A, which is the lowest with the final ones. These hops can be repeated without end, and each round advances the guest by 2.0 Å along [1 -1 -1] on average.", "forms": {"A": {"energy, eV": 0.0, "form": "The guest is on a site of Ni, 0.19 Å from its centre. Empty or shared site: Ni (2.3 Å from the guest). An atom of Ni (2.5 Å from the guest) lies off the sites, 2.08 Å from an atom of Ni. An atom of Ni (2.5 Å from the guest) lies off the sites, 2.08 Å from an atom of Ni."}, "B": {"energy, eV": 0.3, "form": "The guest is on a site of Ni, 0.07 Å from its centre. Empty or shared site: Ni (3.4 Å from the guest). An atom of Ni (2.4 Å from the guest) lies off the sites, 2.04 Å from an atom of Ni. An atom of Ni (4.4 Å from the guest) lies off the sites, 2.04 Å from an atom of Ni."}, "C": {"energy, eV": 1.68, "form": "The guest lies off the sites, 1.72 Å from the nearest."}}, "hops": [{"from": "A", "to": "B", "in which": "an atom of Ni moves 2.13 Å, an atom of Ni moves 1.14 Å and an atom of Ni moves 1.1 Å", "top, eV": 1.6}, {"from": "B", "to": "C", "in which": "an atom of Ni moves 1.94 Å, the guest moves 1.82 Å and an atom of Ni moves 1.04 Å", "top, eV": 1.88}, {"from": "C", "to": "B", "in which": "an atom of Ni moves 1.94 Å, the guest moves 1.82 Å and an atom of Ni moves 1.04 Å", "top, eV": 1.88}, {"from": "B", "to": "A", "in which": "an atom of Ni moves 2.13 Å, an atom of Ni moves 1.14 Å and an atom of Ni moves 1.1 Å", "top, eV": 1.6}, {"from": "A", "to": "A", "in which": "an atom of Ni moves 1.04 Å", "top, eV": 0.22}]}, "run_times": ["r²SCAN relaxation of the perfect supercell, in our DFT code (108 atoms): 38 s on 16 vCPUs (AMD EPYC).", "r²SCAN single points at the full cutoff, on the fine mesh with a search for lower electronic states, and on the coarse mesh, in our DFT code, 4 runs (108 to 109 atoms): 56 to 82 s each on one H100.", "single points in PBEsol, RPBE, optB86b-vdW, in our DFT code, 2 runs (108 to 109 atoms): 28 to 34 s each on one H100.", "relaxations of a reference crystal or molecule in each functional, in our DFT code, 8 runs (1 to 8 atoms): 6 to 20 s each on 8 vCPUs (AMD EPYC).", "a search for forms and paths with the learned potential PET-MAD-S 1.6, which only proposes structures (109 atoms): 3,725 s on 8 vCPUs (AMD EPYC).", "a stretch of the search for the lowest path, which is many r²SCAN relaxations and elastic bands, in our DFT code (109 atoms): 320 s on one H100."]}